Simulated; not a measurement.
{"material": "amorphous Ge₂₇Si₁₈Se₅₅", "family": "chalcogenide glasses", "design": {"Ge": 27, "As": 0, "Sb": 0, "Si": 18, "Ga": 0, "chalcogens": {"Se": 100}}, "nominal_atomic_percent": {"Ge": 27, "Si": 18, "Se": 55.0}, "method": "One small cell of this glass, which a learned potential quenched from the melt. r²SCAN-D3 in the DFT code relaxed the atoms without spin, in a cell whose volume the potential had set, and HSE06 was run on the result. A gap lies between a cell's highest filled and lowest empty levels at Γ. The gap without tail states leaves about four orbitals per hundred atoms out of each band. The formation energy is from the elements' crystals, with no correction. The quench is many orders of magnitude faster than any real melt's, and the glass has no hydrogen or pores, so a deposited film may be denser or lighter. This composition may crystallise or unmix when it is really melted. In tests r²SCAN-D3 lowered the potential's resting cells by 20 to 75 meV/atom, so the potential's structures are approximate.", "check_against_measurements": "None of these values has been checked against measurements.", "atoms_in_the_cell": {"Ge": 22, "Se": 45, "Si": 15}, "shows_crystalline_order": false, "formation_energy_ev_per_atom": -0.229, "r2scan_gap_ev": 0.887, "r2scan_gap_without_tail_states_ev": 1.721, "hse06_gap_ev": 1.221, "hse06_gap_without_tail_states_ev": 2.151, "relaxation": {"converged": true, "steps": 10, "energy_change_ev": -2.069, "largest_force_left_ev_per_angstrom": 0.029}, "structure_from_the_learned_potential": {"cubic_cell_side_angstrom": 13.348, "positions_angstrom": {"Ge": [[10.853, 8.761, 7.475], [12.562, 9.392, 9.29], [4.816, 7.13, 1.397], [12.003, 5.29, 9.417], [0.896, 12.841, 2.163], [2.576, 12.457, 3.981], [10.837, 5.447, 5.124], [3.034, 0.854, 5.711], [5.354, 11.827, 11.004], [5.379, 1.745, 4.843], [9.494, 1.346, 4.276], [9.276, 6.294, 3.248], [5.448, 2.267, 1.253], [10.671, 6.254, 7.452], [10.19, 12.155, 1.885], [3.518, 6.636, 12.52], [4.78, 11.843, 2.944], [3.996, 8.722, 4.505], [0.89, 6.961, 11.932], [0.453, 4.826, 13.321], [2.135, 0.277, 13.291], [7.15, 12.256, 0.68]], "Se": [[0.586, 2.388, 12.515], [10.096, 10.357, 12.968], [4.93, 3.788, 3.466], [10.279, 12.083, 9.329], [6.166, 0.334, 12.306], [11.715, 9.792, 5.511], [1.088, 8.306, 8.098], [12.517, 1.437, 9.179], [3.728, 10.734, 12.43], [7.232, 10.294, 10.706], [9.057, 2.304, 8.898], [8.458, 6.138, 8.335], [6.425, 0.371, 2.859], [1.032, 4.738, 9.473], [11.258, 3.033, 5.438], [9.994, 13.15, 6.187], [12.969, 6.391, 4.509], [8.897, 10.699, 3.416], [2.938, 1.716, 9.716], [8.561, 4.08, 2.338], [7.238, 6.452, 4.646], [6.545, 8.756, 0.774], [11.045, 4.204, 11.347], [6.761, 12.888, 7.949], [7.584, 4.684, 11.708], [8.496, 9.749, 7.12], [10.279, 0.842, 12.307], [3.156, 1.557, 1.728], [7.562, 2.728, 5.718], [1.958, 5.022, 1.896], [3.889, 4.216, 12.27], [11.936, 7.393, 10.705], [13.122, 11.678, 11.814], [4.297, 9.923, 8.11], [12.539, 10.945, 2.262], [5.725, 3.908, 8.882], [1.595, 2.783, 5.692], [11.788, 4.727, 1.331], [0.139, 8.297, 0.487], [5.736, 10.428, 4.574], [3.259, 9.005, 2.038], [1.932, 10.222, 5.07], [1.067, 12.089, 8.155], [12.563, 0.999, 2.961], [4.886, 7.187, 10.617]], "Si": [[8.143, 11.297, 8.897], [5.479, 5.003, 10.86], [7.917, 4.224, 9.482], [10.837, 12.094, 11.575], [12.387, 10.224, 0.081], [9.785, 11.003, 5.496], [10.744, 2.158, 10.452], [2.129, 10.198, 7.401], [13.218, 2.771, 4.197], [4.964, 10.382, 0.996], [13.338, 4.764, 2.981], [0.859, 2.574, 10.224], [7.104, 4.279, 4.05], [2.91, 0.113, 8.052], [4.726, 12.099, 8.68]]}}, "structure_relaxed_by_dft": {"cubic_cell_side_angstrom": 13.348, "positions_angstrom": {"Ge": [[10.891, 8.754, 7.566], [12.678, 9.47, 9.296], [4.902, 7.1, 1.52], [12.033, 5.383, 9.322], [0.98, 12.866, 2.134], [2.693, 12.659, 3.986], [10.784, 5.423, 5.03], [3.173, 1.063, 5.832], [5.361, 11.805, 11.069], [5.664, 1.548, 4.963], [9.449, 1.536, 4.222], [9.195, 6.437, 3.138], [5.452, 2.257, 1.375], [10.574, 6.222, 7.39], [9.497, 12.251, 1.664], [3.644, 6.654, 12.487], [4.86, 11.763, 3.069], [3.962, 8.797, 4.677], [0.926, 6.921, 11.931], [0.338, 4.826, 13.331], [2.27, 0.354, 13.327], [7.124, 12.157, 0.579]], "Se": [[0.475, 2.445, 12.538], [10.192, 10.524, 13.025], [4.98, 3.587, 3.641], [10.283, 11.994, 9.355], [6.391, 0.296, 12.132], [11.607, 9.681, 5.466], [0.946, 8.317, 7.796], [12.479, 1.432, 9.205], [3.829, 10.744, 12.583], [7.156, 10.157, 10.639], [9.041, 2.226, 8.84], [8.462, 6.127, 8.476], [6.569, 0.191, 2.621], [1.009, 4.671, 9.391], [11.246, 2.992, 5.447], [9.965, 13.101, 5.986], [13.033, 6.269, 4.67], [8.806, 10.461, 3.26], [2.838, 1.488, 9.925], [8.454, 4.184, 2.279], [7.11, 6.58, 4.578], [6.618, 8.674, 0.771], [10.948, 4.316, 11.201], [6.72, 12.842, 7.964], [7.496, 4.451, 11.652], [8.558, 9.764, 7.118], [10.203, 0.98, 12.321], [3.188, 1.5, 1.906], [7.754, 2.994, 5.765], [1.885, 5.025, 1.844], [3.823, 4.197, 12.279], [12.142, 7.406, 10.696], [13.106, 11.943, 11.838], [4.144, 9.89, 8.204], [12.778, 10.992, 2.281], [5.685, 3.779, 8.766], [1.403, 2.728, 5.88], [11.733, 4.722, 1.366], [0.319, 8.457, 0.4], [5.683, 10.539, 4.882], [3.389, 8.885, 2.211], [1.939, 10.422, 5.007], [1.022, 12.047, 8.223], [12.537, 0.944, 2.942], [4.915, 7.029, 10.487]], "Si": [[8.108, 11.276, 8.925], [5.405, 4.835, 10.783], [7.868, 4.109, 9.424], [10.83, 12.255, 11.591], [12.543, 10.4, 0.121], [9.753, 10.991, 5.257], [10.689, 2.207, 10.411], [2.052, 10.235, 7.303], [13.224, 2.695, 4.19], [5.305, 10.511, 1.024], [13.322, 4.729, 3.032], [0.819, 2.559, 10.265], [7.095, 4.412, 4.046], [2.864, 0.084, 8.075], [4.692, 12.043, 8.76]]}}, "run_times": ["a learned potential's quench at 0.5 K/ps in LAMMPS, 4 melts to a run, 4 runs (400 atoms): 4,458 to 8,470 s each on 4 vCPUs (AMD EPYC, Intel Xeon).", "a learned potential's quench of 6 small cells in LAMMPS (78 atoms): 211 s on 4 vCPUs (AMD EPYC).", "r²SCAN-D3 relaxation, 6 runs (78 to 82 atoms): 136 to 207 s each on 16 vCPUs (AMD EPYC, Intel Xeon).", "r²SCAN-D3 single point, 6 runs (78 to 82 atoms): 12 to 34 s each on 16 vCPUs (AMD EPYC, Intel Xeon).", "HSE06 single point, 6 runs (78 to 82 atoms): 24 to 94 s each on 16 vCPUs (AMD EPYC, Intel Xeon)."]}